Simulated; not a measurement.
{"series": "H at the grain boundaries of W (bcc)", "what_changes": "the boundary", "about": "These values are gathered from the members' own records, and the series may have further members that aren't given here. A pair of members is compared in the methods that have both. The methods disagree on it if two put it in opposite orders, each by more than any stated margin, and it's otherwise too close to tell if one is within that margin. Signs are counted likewise. A percentage is null where the mean size is within the margin. Agreement between methods doesn't show that they're right.", "quantities": [{"quantity": "segregation energy, in eV: the guest's lowest form at the boundary less its lowest in the bulk, so negative where it's bound", "methods_and_checks": ["r²SCAN relaxations, from a learned potential's search, with the other methods as single points on those structures, scaled to their own lattices. They're at 0 K, with one guest in a small periodic cell. In our tests on 14 cases in metals, twice the area moved the lowest segregation energy by 0.04 eV on average (6% of the mean size, and at most 0.20 eV), and the change in the work of separation by 0.05 eV on average (5% of the mean size, and at most 0.39 eV). Harder searches on other potentials found a form over 0.05 eV lower, in the bulk or at the boundary, in none of 40 random cases, and on the faces in 1 of 40. This sort missed its lab check, of segregation energies in metals. Differences between guests' enthalpies in one metal were off by 0.43 eV, or 139% of their measured size. The median of three of our higher-energy boundaries stood for a polycrystal. Ours is the lowest site's energy at 0 K, while a measurement is made hot, and averages over many sites."], "members": [{"member": "Σ3 (112)[1-10] symmetric tilt boundary", "r²SCAN": -0.65, "PBEsol": -0.67, "RPBE": -0.61}, {"member": "Σ5 (310)[001] symmetric tilt boundary", "r²SCAN": -1.03, "PBEsol": -1.08, "RPBE": -1.0}, {"member": "Σ13 (510)[001] symmetric tilt boundary", "r²SCAN": -1.24, "PBEsol": -1.28, "RPBE": -1.19}, {"member": "Σ7 (321)[-111] symmetric tilt boundary", "r²SCAN": -1.01, "PBEsol": -1.02, "RPBE": -0.96}, {"member": "Σ3 (111)[1-10] symmetric tilt boundary", "r²SCAN": -1.18, "PBEsol": -1.21, "RPBE": -1.11}, {"member": "Σ9 (114)[1-10] symmetric tilt boundary", "r²SCAN": -1.07, "PBEsol": -1.12, "RPBE": -1.02}, {"member": "Σ5 (210)[001] symmetric tilt boundary", "r²SCAN": -1.03, "PBEsol": -1.05, "RPBE": -0.97}, {"member": "Σ9 (221)[1-10] symmetric tilt boundary", "r²SCAN": -0.96, "PBEsol": -0.99, "RPBE": -0.91}], "agreement": {"margin": 0.05, "all methods": {"on_each_member's_sign": {"agree": 8, "disagree": 0}, "on_each_pair's_order": {"agree": 22, "disagree": 0, "too_close_to_tell": 6}}, "PBEsol against r²SCAN": {"on_each_member's_sign": {"agree": 8, "disagree": 0}, "on_each_pair's_order": {"agree": 22, "disagree": 0, "too_close_to_tell": 6}, "mean_difference": -0.0313, "mean_absolute_difference_as_percent_of_the_mean_size": 3.1, "mean_absolute_difference_in_changes_between_members_as_percent_of_their_mean_size": 9.1}, "RPBE against r²SCAN": {"on_each_member's_sign": {"agree": 8, "disagree": 0}, "on_each_pair's_order": {"agree": 22, "disagree": 0, "too_close_to_tell": 6}, "mean_difference": 0.05, "mean_absolute_difference_as_percent_of_the_mean_size": 4.9, "mean_absolute_difference_in_changes_between_members_as_percent_of_their_mean_size": 7.0}}}, {"quantity": "change in the ideal work of separation, in eV for each guest, when the boundary is parted into two free faces, with the guest in its lowest form on or just under either face", "methods_and_checks": ["r²SCAN relaxations, from a learned potential's search, with the other methods as single points on those structures, scaled to their own lattices. They're at 0 K, with one guest in a small periodic cell. In our tests on 14 cases in metals, twice the area moved the lowest segregation energy by 0.04 eV on average (6% of the mean size, and at most 0.20 eV), and the change in the work of separation by 0.05 eV on average (5% of the mean size, and at most 0.39 eV). Harder searches on other potentials found a form over 0.05 eV lower, in the bulk or at the boundary, in none of 40 random cases, and on the faces in 1 of 40. This sort passed its lab check, of the sign of a guest's effect on cohesion in metals. Most of those measurements are loose, and the size of the change is unchecked."], "members": [{"member": "Σ3 (112)[1-10] symmetric tilt boundary", "r²SCAN": -1.36, "PBEsol": -1.19, "RPBE": -1.31}, {"member": "Σ5 (310)[001] symmetric tilt boundary", "r²SCAN": -0.7, "PBEsol": -0.56, "RPBE": -0.69}, {"member": "Σ13 (510)[001] symmetric tilt boundary", "note": "The host's moves on the faces count from a stored cell, which moves by up to 0.3 Å with no guest.", "r²SCAN": -0.63, "PBEsol": -0.51, "RPBE": -0.63}, {"member": "Σ7 (321)[-111] symmetric tilt boundary", "r²SCAN": -0.98, "PBEsol": -0.82, "RPBE": -0.95}, {"member": "Σ3 (111)[1-10] symmetric tilt boundary", "r²SCAN": -0.51, "PBEsol": -0.33, "RPBE": -0.49}, {"member": "Σ9 (114)[1-10] symmetric tilt boundary", "r²SCAN": -0.91, "PBEsol": -0.71, "RPBE": -0.87}, {"member": "Σ5 (210)[001] symmetric tilt boundary", "r²SCAN": -0.9, "PBEsol": -0.75, "RPBE": -0.88}, {"member": "Σ9 (221)[1-10] symmetric tilt boundary", "r²SCAN": -1.03, "PBEsol": -0.88, "RPBE": -1.0}], "agreement": {"margin": 0.05, "all methods": {"on_each_member's_sign": {"agree": 8, "disagree": 0}, "on_each_pair's_order": {"agree": 25, "disagree": 0, "too_close_to_tell": 3}}, "PBEsol against r²SCAN": {"on_each_member's_sign": {"agree": 8, "disagree": 0}, "on_each_pair's_order": {"agree": 25, "disagree": 0, "too_close_to_tell": 3}, "mean_difference": 0.159, "mean_absolute_difference_as_percent_of_the_mean_size": 18.1, "mean_absolute_difference_in_changes_between_members_as_percent_of_their_mean_size": 9.4}, "RPBE against r²SCAN": {"on_each_member's_sign": {"agree": 8, "disagree": 0}, "on_each_pair's_order": {"agree": 26, "disagree": 0, "too_close_to_tell": 2}, "mean_difference": 0.025, "mean_absolute_difference_as_percent_of_the_mean_size": 2.8, "mean_absolute_difference_in_changes_between_members_as_percent_of_their_mean_size": 6.1}}}]}